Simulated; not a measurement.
{"material": "amorphous Ge₁₇S₄₃.₂Se₃₉.₈", "family": "chalcogenide glasses", "design": {"Ge": 17, "As": 0, "Sb": 0, "Si": 0, "Ga": 0, "chalcogens": {"S": 52, "Se": 48}}, "nominal_atomic_percent": {"Ge": 17, "S": 43.16, "Se": 39.84}, "method": "One small cell of this glass, which a learned potential quenched from the melt. r²SCAN-D3 in the DFT code relaxed the atoms without spin, in a cell whose volume the potential had set, and HSE06 was run on the result. A gap lies between a cell's highest filled and lowest empty levels at Γ. The gap without tail states leaves about four orbitals per hundred atoms out of each band. The formation energy is from the elements' crystals, with no correction. The quench is many orders of magnitude faster than any real melt's, and the glass has no hydrogen or pores, so a deposited film may be denser or lighter. This composition may crystallise or unmix when it is really melted. In tests r²SCAN-D3 lowered the potential's resting cells by 20 to 75 meV/atom, so the potential's structures are approximate.", "check_against_measurements": "None of these values has been checked against measurements.", "atoms_in_the_cell": {"Ge": 14, "S": 35, "Se": 32}, "shows_crystalline_order": false, "formation_energy_ev_per_atom": -0.089, "r2scan_gap_ev": 1.626, "r2scan_gap_without_tail_states_ev": 2.132, "hse06_gap_ev": 2.319, "hse06_gap_without_tail_states_ev": 2.822, "relaxation": {"converged": true, "steps": 45, "energy_change_ev": -3.048, "largest_force_left_ev_per_angstrom": 0.053}, "structure_from_the_learned_potential": {"cubic_cell_side_angstrom": 13.573, "positions_angstrom": {"Ge": [[1.927, 11.962, 4.919], [3.173, 6.093, 11.134], [3.472, 12.0, 11.961], [1.524, 4.278, 12.639], [3.264, 4.42, 5.528], [9.992, 3.046, 6.157], [0.303, 12.471, 10.483], [5.747, 3.96, 3.612], [9.882, 6.364, 9.96], [13.39, 12.747, 2.592], [13.277, 6.541, 10.534], [1.301, 0.724, 13.296], [7.94, 1.294, 4.413], [11.428, 11.914, 8.885]], "S": [[8.059, 0.839, 0.04], [4.839, 5.058, 1.838], [10.132, 1.288, 4.816], [3.981, 12.852, 4.878], [5.493, 1.128, 11.365], [9.978, 1.574, 13.207], [10.826, 1.541, 9.217], [8.061, 3.047, 7.331], [3.193, 13.222, 0.225], [2.221, 6.344, 13.148], [11.776, 11.939, 11.089], [5.229, 9.368, 4.158], [1.649, 3.709, 6.881], [12.894, 8.342, 11.821], [0.482, 1.081, 3.572], [2.058, 10.26, 6.359], [3.102, 3.849, 11.103], [1.335, 11.142, 2.944], [9.466, 8.083, 11.335], [7.393, 4.896, 13.355], [6.877, 1.646, 6.391], [10.605, 9.973, 8.143], [10.708, 2.074, 1.453], [11.811, 6.55, 8.854], [4.245, 13.075, 6.899], [9.949, 13.518, 8.281], [10.638, 8.639, 5.054], [5.608, 3.979, 0.289], [5.271, 8.876, 2.191], [1.652, 10.89, 11.296], [7.62, 4.195, 11.429], [4.107, 2.695, 4.416], [7.457, 2.794, 2.824], [13.511, 12.428, 8.264], [5.265, 8.231, 9.25]], "Se": [[9.932, 5.107, 4.963], [11.879, 8.573, 3.227], [7.336, 12.745, 3.555], [1.354, 2.811, 0.904], [11.242, 12.159, 3.457], [12.065, 9.478, 6.548], [0.486, 0.179, 5.594], [6.518, 5.621, 5.132], [11.768, 4.682, 3.533], [12.992, 13.006, 0.305], [11.819, 2.839, 7.688], [4.44, 13.184, 10.128], [8.209, 6.362, 8.278], [10.971, 10.355, 1.991], [10.752, 4.321, 1.459], [9.826, 4.308, 11.152], [13.547, 5.071, 6.373], [7.468, 0.168, 11.585], [5.368, 6.985, 11.055], [5.025, 10.304, 12.543], [3.346, 11.254, 7.89], [7.394, 8.542, 8.771], [1.782, 6.99, 9.447], [2.527, 6.08, 3.976], [7.722, 11.552, 5.533], [1.0, 1.096, 10.973], [7.377, 9.361, 4.76], [11.036, 7.695, 12.837], [12.964, 4.445, 11.615], [5.385, 10.889, 1.205], [4.964, 5.333, 6.89], [0.99, 7.033, 5.473]]}}, "structure_relaxed_by_dft": {"cubic_cell_side_angstrom": 13.573, "positions_angstrom": {"Ge": [[1.848, 11.781, 4.581], [2.832, 6.652, 11.561], [3.957, 12.431, 12.132], [1.423, 4.487, 12.8], [3.401, 4.461, 5.404], [9.993, 2.706, 6.683], [0.811, 12.406, 10.538], [5.591, 3.436, 3.066], [9.384, 6.871, 9.883], [13.16, 12.638, 2.321], [12.896, 6.635, 10.971], [1.361, 0.934, 13.273], [7.942, 1.023, 4.728], [12.317, 11.38, 8.667]], "S": [[8.635, 0.612, 0.091], [5.303, 2.94, 0.904], [10.146, 1.169, 5.091], [3.933, 12.603, 4.492], [6.161, 1.487, 11.206], [10.147, 2.161, 13.302], [10.71, 0.615, 9.29], [7.917, 2.596, 7.605], [3.33, 0.105, 0.29], [1.891, 6.525, 0.023], [12.476, 11.299, 10.888], [4.828, 8.942, 3.923], [2.673, 3.939, 7.467], [12.3, 7.995, 12.652], [0.157, 0.886, 3.461], [1.892, 10.085, 6.036], [3.078, 4.43, 11.273], [1.128, 11.053, 2.615], [9.009, 8.25, 11.598], [6.888, 5.475, 12.987], [7.066, 0.899, 6.786], [12.236, 9.453, 7.586], [11.228, 2.498, 1.338], [11.517, 6.685, 9.205], [4.001, 12.669, 6.539], [10.521, 12.578, 8.049], [10.405, 8.844, 4.778], [7.153, 3.659, 0.316], [4.642, 8.832, 1.918], [2.349, 11.06, 11.426], [6.752, 5.042, 10.974], [3.893, 2.603, 4.228], [7.692, 2.907, 3.618], [0.706, 12.407, 8.319], [4.858, 8.968, 9.789]], "Se": [[10.097, 4.941, 5.863], [11.42, 8.306, 2.947], [7.416, 12.708, 3.442], [1.43, 2.938, 0.979], [10.945, 11.959, 2.897], [11.734, 10.441, 5.604], [0.415, 13.492, 5.445], [5.623, 5.793, 3.314], [11.732, 4.796, 4.168], [12.991, 13.215, 0.067], [11.773, 2.235, 8.208], [4.895, 13.558, 10.249], [8.037, 7.689, 8.086], [10.652, 10.091, 1.532], [10.703, 4.633, 2.106], [8.831, 4.617, 10.357], [0.56, 4.611, 7.332], [8.114, 0.401, 11.581], [4.708, 8.061, 11.847], [5.864, 11.295, 13.007], [3.848, 10.533, 7.038], [6.92, 9.423, 9.268], [1.286, 7.575, 10.002], [1.74, 5.729, 4.256], [7.322, 11.17, 5.3], [1.065, 1.156, 10.942], [7.061, 9.113, 4.322], [10.306, 7.164, 13.041], [12.903, 4.385, 11.688], [5.18, 11.021, 1.619], [5.428, 5.661, 5.652], [0.917, 6.648, 6.266]]}}, "run_times": ["a learned potential's quench at 0.5 K/ps in LAMMPS, 4 melts to a run, 4 runs (399 to 401 atoms): 5,417 to 5,531 s each on 4 vCPUs (AMD EPYC).", "a learned potential's quench of 6 small cells in LAMMPS (81 atoms): 230 s on 4 vCPUs (AMD EPYC).", "r²SCAN-D3 relaxation, 6 runs (79 to 81 atoms): 160 to 643 s each on 16 vCPUs (AMD EPYC, Intel Xeon).", "r²SCAN-D3 single point, 6 runs (79 to 81 atoms): 9 to 18 s each on 16 vCPUs (AMD EPYC, Intel Xeon).", "HSE06 single point, 6 runs (79 to 81 atoms): 24 to 82 s each on 16 vCPUs (AMD EPYC, Intel Xeon)."]}